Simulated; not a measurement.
{"material": "P-3m1 Ta₂C(01-11) on Pnma YScO₃(001)", "family": "metals on semiconductors and insulators", "design": {"substrate": "YScO3", "film": "Ta2C", "fit": 1}, "method": "One abrupt interface between two stoichiometric slabs in vacuum, at 0 K, with the film strained to the substrate. Indices are on the axes of each space group's standard setting. Each crystal was relaxed beforehand in r²SCAN+rVV10 in VASP. The learned potential PET-MAD ranked its faces and endings, and with D3 chose the arrangement, and but for magnetic metals and some other magnets set the film's thinning and inner displacements and each slab's far face, which DFT holds as they are. r²SCAN+rVV10 in our DFT code (PAW, 480 eV, dipole correction) relaxed up to 6 Å on each side of the interface, and the same atoms of each slab alone, for up to three pairs of endings. The values are those of the pair with the highest work of separation less the cost of its two cuts, which is the potential's less what the bare slabs gain in DFT. Band edges are those of the unstrained bulk crystals in HSE06, plus any spin–orbit shift from r²SCAN in VASP, lined up by the atoms' potentials in each slab's middle, and followed to the interface along any field there.", "check_against_measurements": {"summary": "The barriers were compared with published measurements on 249 pairs, whatever face was measured and with a pair's two barriers related by its measured gap, and were 0.45 eV off for electrons and 0.53 for holes (root mean square), with the largest misses on wide gaps. Their differences between two substrates under one metal beat predicting none, though for electrons only narrowly without the gaps of over 5 eV, but those between two metals on one substrate didn't: they were 0.44 eV off against 0.38, though 70% of those measured at 0.2 eV or more had the right sign. The works were compared with those of 62 pairs, mostly from liquid drops on ceramics or glass and then raised by 28% (the median by which the solid metals' calculated surface energies exceed their liquids' measured surface tensions), and were 0.76 J/m² too high on average, most of all on nitrides, SiC and diamond, and their differences were worse than predicting none (1.04 against 0.54 J/m²). The dipole is unchecked. Where two metals' barriers were calculated to differ by 0.65 eV or more, the measured difference was typically a third of that, so a ranking of metals is the calculation's, and may not hold in real contacts. The 25 electron barriers that were calculated at 0.6 eV or less, with 1.5 eV or more for holes, were 0.5 eV too low on average. About a fifth of the library was added after this comparison: most of its magnets, ordered alloys and semimetals, every crystal of over 24 atoms, and those with Pr, Nd or a noble gas. Eleven electron barriers with those metals, seven of them Cr's, were then 0.77 eV off, or 0.43 without Cr on BN, which was 2.2 eV too low. Three more were stopped unfinished.", "properties": {"electron barrier": {"bar": "missed, with an error in a change of substrate of 0.63 eV, against a bar of 0.40 and 1.31 for predicting no change", "least_change_taken_as_resolved": "0.65 eV"}, "hole barrier": {"bar": "missed, with an error in a change of substrate of 0.80 eV, against a bar of 0.40 and 1.71 for predicting no change", "least_change_taken_as_resolved": "0.8 eV"}}, "failed": {"a barrier's change between two metals on one substrate": "an error of 0.44 eV, against a bar of 0.40 and 0.38 for predicting no change", "work of separation": "an error in a change of 1.04 J/m², against a bar of 0.45 and 0.54 for predicting no change"}}, "known_limit": "Against measurements of liquid metals on crystals with a gap, this method's works of separation did worse than predicting no change. They are those of ideal, clean faces, and can be many times the measured ones, above all on diamond, SiC and nitrides.", "warnings": ["Nothing tests whether the two crystals would react, or whether this interface could be grown. Other faces, endings or oxygen contents can give very different values."], "substrate": {"formula": "YScO3", "space_group": "Pnma", "lattice_lengths_A": [5.715, 7.888, 5.417], "face": "(001)", "cells_in_the_ending": 1, "outer_planes_before_relaxing": "O₂, O at 0.3 Å, Y₂Sc₂ at 1.0 Å, O at 1.7 Å", "hse06_gap_eV": 6.3, "r2scan_rvv10_gap_without_spin_orbit_coupling_eV": 5.03, "spin_orbit_coupling_included": true, "bare_ionisation_energy_eV": 6.77, "bare_electron_affinity_eV": 0.47}, "film": {"formula": "Ta2C", "space_group": "P-3m1", "lattice_lengths_A": [3.103, 3.103, 4.935], "face": "(01-11)", "cells_in_the_ending": 1, "outer_planes_before_relaxing": "TaC, Ta at 0.4 Å, TaC at 2.5 Å, Ta at 2.7 Å", "note": "The lattice lengths are the unstrained crystal's, and the bare levels the strained film's.", "bare_work_function_eV": 4.56}, "fit": "5 cells of Ta₂C(01-11) on 2 of YScO₃(001), with [5-4-13] along [110], in 90.2 Å² and 215 atoms; the film is strained by +1.7% and +1.7% in the plane and −1.0% along its normal", "values": {"electron_barrier_eV": 2.41, "hole_barrier_eV": 3.9, "work_of_separation_J_per_m2": 2.11, "shortest_distance_across_A": 1.98, "interface_dipole_eV": 1.69}, "standard_errors": {}, "definitions": {"electron_barrier_eV": "The substrate's conduction edge less the Fermi level.", "hole_barrier_eV": "The Fermi level less the substrate's valence edge.", "work_of_separation_J_per_m2": "The energy to part the interface into two relaxed slabs, with the film still strained.", "shortest_distance_across_A": "The shortest distance between an atom of the substrate and one of the film.", "interface_dipole_eV": "How far joining raises the film's levels against the substrate's, from where a common vacuum level puts them."}, "search": ["the learned potential PET-MAD, with D3's dispersion, relaxed 32 placings, and has a work of separation of 2.43 J/m² for this one", "YScO₃ ends, before relaxing and in one cell of its face, in O₂, O at 0.3 Å, Y₂Sc₂ at 1.0 Å, O at 1.7 Å", "Ta₂C ends, before relaxing and in one cell of its face, in TaC, Ta at 0.4 Å, TaC at 2.5 Å, Ta at 2.7 Å"], "other_endings": [], "bonding": "shortest distance across 1.98 Å (Ta–O, the film's atom first); contacts within 1.17 times their covalent radii and 0.7 Å of both atoms' shortest: Ta–O 6.7 per nm² at 1.98–2.19 Å, C–Y 3.3 per nm² at 2.72–3.11 Å, Ta–Sc 4.4 per nm² at 3.45–3.47 Å", "structure": {"cell_A": [[5.715, 7.888, 0.0], [-5.715, 7.888, 0.0], [0.0, 0.0, 43.2]], "symbols": "O O O Y Sc Sc Y O O O O O O Y Sc Sc Y O O O O O O Y Sc Sc Y O O O O O O Y Sc Sc Y O O O O O O Y Sc Sc Y O O O O O O Y Sc Sc Y O O O O O O Y Sc Sc Y O O O O O O Y Sc Sc Y O O O O O O Y Sc Sc Y O O O O O O Y Sc Sc Y O O O O O O Y Sc Sc Y O O O O O O Y Sc Sc Y O O O O O O Y Sc Sc Y O O O O O O Y Sc Sc Y O O O Ta C Ta Ta C Ta Ta C Ta Ta C Ta Ta C Ta Ta C Ta Ta C Ta Ta C Ta Ta C Ta Ta C Ta Ta C Ta Ta C Ta Ta C Ta Ta C Ta Ta C Ta Ta C Ta Ta C Ta Ta C Ta Ta C Ta Ta C Ta Ta C Ta Ta C Ta Ta C Ta Ta C Ta Ta C Ta", "substrate_atoms": 140, "positions_from_the_learned_potential_A": [[2.09, 3.76, 6.9], [-3.62, 8.07, 6.91], [0.33, 5.92, 7.17], [-2.64, 9.86, 7.64], [-5.49, 7.85, 7.69], [0.22, 3.98, 7.69], [2.61, 5.92, 7.68], [-0.37, 9.86, 7.94], [-1.65, 12.37, 8.76], [4.07, 7.34, 8.76], [1.08, 4.36, 9.45], [1.09, 7.46, 9.45], [-3.18, 9.86, 9.72], [-0.36, 13.8, 10.23], [-2.81, 7.87, 10.4], [-2.81, 11.85, 10.39], [0.38, 1.97, 10.51], [3.2, 5.92, 11.1], [-1.1, 11.26, 11.43], [-1.1, 8.46, 11.43], [1.76, 3.41, 12.07], [-3.96, 8.42, 12.07], [0.33, 5.92, 12.39], [-2.49, 9.86, 12.99], [0.0, 0.0, 13.09], [0.0, 3.94, 13.09], [2.49, 5.92, 13.2], [-0.33, 9.86, 13.79], [-1.76, 12.36, 14.12], [3.96, 7.36, 14.12], [1.1, 4.48, 14.78], [1.1, 7.36, 14.78], [-3.18, 9.86, 15.1], [-0.36, 13.8, 15.7], [-2.86, 7.89, 15.8], [-2.86, 11.83, 15.8], [0.36, 1.97, 15.9], [3.18, 5.92, 16.5], [-1.1, 11.3, 16.83], [-1.1, 8.42, 16.83], [1.76, 3.41, 17.48], [-3.96, 8.42, 17.48], [0.33, 5.92, 17.81], [-2.49, 9.86, 18.41], [0.0, 0.0, 18.51], [0.0, 3.94, 18.51], [2.49, 5.92, 18.61], [-0.33, 9.86, 19.21], [-1.76, 12.36, 19.53], [3.96, 7.36, 19.53], [1.11, 4.51, 20.19], [1.12, 7.39, 20.21], [-3.16, 9.86, 20.54], [-0.32, 13.77, 21.16], [-2.85, 7.86, 21.21], [2.87, 3.97, 21.21], [0.36, 1.97, 21.29], [3.2, 5.97, 21.94], [-1.04, 11.4, 22.16], [-1.05, 8.33, 22.17], [1.67, 3.44, 22.8], [-4.05, 8.38, 22.8], [0.41, 5.94, 23.32], [-3.06, 9.85, 23.96], [-5.61, 7.81, 23.99], [0.1, 4.02, 23.99], [2.53, 6.4, 24.05], [-0.99, 9.86, 24.66], [-1.77, 12.78, 24.7], [3.94, 8.05, 24.74], [2.09, 11.65, 6.9], [2.09, 8.07, 6.91], [0.33, 13.8, 7.17], [3.08, 9.86, 7.64], [0.22, 7.85, 7.69], [0.22, 11.87, 7.69], [-3.11, 5.92, 7.68], [-0.37, 1.97, 7.94], [-1.65, 4.49, 8.76], [-1.65, 7.34, 8.76], [1.08, 12.25, 9.45], [-4.63, 7.46, 9.45], [2.53, 9.86, 9.72], [-0.36, 5.91, 10.23], [2.9, 7.87, 10.4], [-2.81, 3.96, 10.39], [0.38, 9.86, 10.51], [-2.52, 5.92, 11.1], [-1.1, 3.38, 11.43], [4.61, 8.46, 11.43], [1.76, 11.3, 12.07], [1.76, 8.42, 12.07], [0.33, 13.8, 12.39], [3.22, 9.86, 12.99], [-0.0, 7.89, 13.09], [0.0, 11.83, 13.09], [-3.22, 5.92, 13.2], [-0.33, 1.97, 13.79], [-1.76, 4.48, 14.12], [-1.76, 7.36, 14.12], [1.1, 12.36, 14.78], [-4.61, 7.36, 14.78], [2.53, 9.86, 15.1], [-0.36, 5.92, 15.7], [2.86, 7.89, 15.8], [2.86, 11.83, 15.8], [0.36, 9.86, 15.9], [-2.53, 5.92, 16.5], [-1.1, 3.41, 16.83], [4.61, 8.42, 16.83], [1.76, 11.3, 17.48], [1.76, 8.42, 17.48], [0.33, 13.8, 17.81], [3.22, 9.86, 18.41], [-0.0, 7.89, 18.51], [0.0, 11.83, 18.51], [-3.22, 5.92, 18.61], [-0.33, 1.97, 19.21], [-1.76, 4.48, 19.53], [-1.76, 7.36, 19.53], [1.12, 12.34, 20.2], [-4.61, 7.32, 20.19], [2.56, 9.86, 20.61], [-0.33, 5.95, 21.16], [2.87, 7.87, 21.18], [-2.84, 3.96, 21.17], [0.34, 9.86, 21.29], [-2.51, 5.86, 21.93], [-1.08, 3.4, 22.29], [4.63, 8.44, 22.29], [1.68, 11.32, 22.99], [1.68, 8.4, 22.99], [0.41, 13.78, 23.32], [3.26, 9.86, 23.65], [-0.22, 7.96, 23.96], [-0.22, 11.77, 23.96], [-3.19, 5.44, 24.05], [0.61, 1.97, 24.83], [-1.77, 3.78, 24.74], [-1.78, 6.95, 24.69], [1.48, 6.69, 36.24], [-2.78, 6.69, 36.3], [-1.28, 5.11, 36.0], [-2.92, 6.69, 34.0], [-1.38, 5.11, 33.9], [0.16, 6.7, 33.72], [-1.61, 5.1, 31.72], [-0.06, 6.7, 31.55], [1.48, 5.14, 31.37], [-0.3, 6.69, 29.4], [1.25, 5.12, 29.2], [-2.91, 5.17, 29.06], [1.09, 5.1, 27.12], [-3.11, 11.39, 26.81], [-1.62, 6.78, 26.65], [1.48, 9.84, 36.24], [-2.78, 9.84, 36.3], [-1.28, 8.27, 36.0], [-2.92, 9.84, 34.0], [-1.38, 8.27, 33.9], [0.16, 9.85, 33.72], [-1.61, 8.26, 31.72], [-0.06, 9.86, 31.55], [1.48, 8.3, 31.37], [-0.29, 9.86, 29.39], [1.26, 8.28, 29.2], [-2.93, 8.32, 29.04], [1.1, 8.26, 27.13], [2.56, 6.65, 26.8], [-1.52, 9.87, 26.72], [1.48, 13.0, 36.24], [2.94, 5.11, 36.3], [-1.28, 11.42, 36.0], [2.8, 5.11, 34.0], [-1.38, 11.43, 33.9], [0.16, 13.01, 33.72], [-1.61, 11.42, 31.72], [-0.06, 13.01, 31.55], [1.48, 11.45, 31.37], [-0.3, 13.03, 29.4], [1.26, 11.45, 29.2], [-2.93, 11.41, 29.04], [1.1, 11.47, 27.13], [2.57, 9.86, 26.79], [-1.62, 12.95, 26.65], [-4.23, 8.26, 36.24], [2.94, 8.26, 36.3], [4.43, 6.69, 36.0], [2.8, 8.26, 34.0], [4.33, 6.69, 33.9], [0.16, 0.39, 33.72], [4.11, 6.68, 31.72], [-0.06, 0.39, 31.55], [-4.23, 6.72, 31.37], [-0.29, 0.42, 29.39], [-4.46, 6.73, 29.2], [2.81, 6.68, 29.06], [-4.63, 6.74, 27.12], [-3.15, 5.19, 26.8], [4.03, 8.21, 26.74], [1.48, 3.53, 36.24], [2.94, 11.42, 36.3], [-1.28, 1.95, 36.0], [2.8, 11.42, 34.0], [-1.38, 1.96, 33.9], [0.16, 3.54, 33.72], [4.11, 9.84, 31.72], [-0.06, 3.55, 31.55], [-4.23, 9.87, 31.37], [-0.29, 3.53, 29.39], [1.25, 1.98, 29.18], [2.81, 9.87, 29.06], [1.07, 1.98, 26.91], [-3.11, 8.34, 26.81], [-1.69, 3.62, 26.74]], "relaxed_positions_A": [[2.09, 3.76, 6.9], [-3.62, 8.07, 6.91], [0.33, 5.92, 7.17], [-2.64, 9.86, 7.64], [-5.49, 7.85, 7.69], [0.22, 3.98, 7.69], [2.61, 5.92, 7.68], [-0.37, 9.86, 7.94], [-1.65, 12.37, 8.76], [4.07, 7.34, 8.76], [1.08, 4.36, 9.45], [1.09, 7.46, 9.45], [-3.18, 9.86, 9.72], [-0.36, 13.8, 10.23], [-2.81, 7.87, 10.4], [-2.81, 11.85, 10.39], [0.38, 1.97, 10.51], [3.2, 5.92, 11.1], [-1.1, 11.26, 11.43], [-1.1, 8.46, 11.43], [1.76, 3.41, 12.07], [-3.96, 8.42, 12.07], [0.33, 5.92, 12.39], [-2.49, 9.86, 12.99], [0.0, 0.0, 13.09], [0.0, 3.94, 13.09], [2.49, 5.92, 13.2], [-0.33, 9.86, 13.79], [-1.76, 12.36, 14.12], [3.96, 7.36, 14.12], [1.1, 4.48, 14.78], [1.1, 7.36, 14.78], [-3.18, 9.86, 15.1], [-0.36, 13.8, 15.7], [-2.86, 7.89, 15.8], [-2.86, 11.83, 15.8], [0.36, 1.97, 15.9], [3.18, 5.92, 16.5], [-1.1, 11.3, 16.83], [-1.1, 8.42, 16.83], [1.76, 3.41, 17.48], [-3.96, 8.42, 17.48], [0.33, 5.92, 17.81], [-2.49, 9.86, 18.41], [0.0, 0.0, 18.51], [0.0, 3.94, 18.51], [2.49, 5.92, 18.61], [-0.33, 9.86, 19.21], [-1.76, 12.36, 19.53], [3.96, 7.36, 19.53], [1.12, 4.51, 20.17], [1.13, 7.38, 20.18], [-3.16, 9.86, 20.53], [-0.33, 13.75, 21.16], [-2.85, 7.86, 21.23], [2.87, 3.97, 21.23], [0.37, 1.97, 21.3], [3.19, 5.97, 21.92], [-1.01, 11.45, 22.1], [-1.01, 8.28, 22.11], [1.67, 3.43, 22.82], [-4.06, 8.39, 22.81], [0.41, 5.94, 23.28], [-3.12, 9.85, 24.06], [-5.65, 7.77, 23.97], [0.07, 4.05, 23.97], [2.5, 6.4, 24.05], [-1.02, 9.87, 24.56], [-1.77, 12.81, 24.65], [3.92, 8.04, 24.7], [2.09, 11.65, 6.9], [2.09, 8.07, 6.91], [0.33, 13.8, 7.17], [3.08, 9.86, 7.64], [0.22, 7.85, 7.69], [0.22, 11.87, 7.69], [-3.11, 5.92, 7.68], [-0.37, 1.97, 7.94], [-1.65, 4.49, 8.76], [-1.65, 7.34, 8.76], [1.08, 12.25, 9.45], [-4.63, 7.46, 9.45], [2.53, 9.86, 9.72], [-0.36, 5.91, 10.23], [2.9, 7.87, 10.4], [-2.81, 3.96, 10.39], [0.38, 9.86, 10.51], [-2.52, 5.92, 11.1], [-1.1, 3.38, 11.43], [4.61, 8.46, 11.43], [1.76, 11.3, 12.07], [1.76, 8.42, 12.07], [0.33, 13.8, 12.39], [3.22, 9.86, 12.99], [0.0, 7.89, 13.09], [0.0, 11.83, 13.09], [-3.22, 5.92, 13.2], [-0.33, 1.97, 13.79], [-1.76, 4.48, 14.12], [-1.76, 7.36, 14.12], [1.1, 12.36, 14.78], [-4.61, 7.36, 14.78], [2.53, 9.86, 15.1], [-0.36, 5.92, 15.7], [2.86, 7.89, 15.8], [2.86, 11.83, 15.8], [0.36, 9.86, 15.9], [-2.53, 5.92, 16.5], [-1.1, 3.41, 16.83], [4.61, 8.42, 16.83], [1.76, 11.3, 17.48], [1.76, 8.42, 17.48], [0.33, 13.8, 17.81], [3.22, 9.86, 18.41], [0.0, 7.89, 18.51], [0.0, 11.83, 18.51], [-3.22, 5.92, 18.61], [-0.33, 1.97, 19.21], [-1.76, 4.48, 19.53], [-1.76, 7.36, 19.53], [1.13, 12.34, 20.18], [-4.6, 7.32, 20.17], [2.55, 9.86, 20.58], [-0.33, 5.97, 21.16], [2.88, 7.88, 21.18], [-2.84, 3.96, 21.18], [0.35, 9.86, 21.3], [-2.52, 5.86, 21.92], [-1.07, 3.4, 22.27], [4.64, 8.43, 22.27], [1.68, 11.32, 23.0], [1.67, 8.41, 23.0], [0.42, 13.78, 23.28], [3.26, 9.86, 23.69], [-0.24, 7.97, 23.95], [-0.24, 11.76, 23.94], [-3.21, 5.44, 24.05], [0.52, 1.97, 24.89], [-1.79, 3.8, 24.7], [-1.78, 6.93, 24.65], [1.51, 6.68, 36.23], [-2.75, 6.69, 36.29], [-1.25, 5.11, 35.99], [-2.89, 6.69, 33.99], [-1.35, 5.11, 33.88], [0.19, 6.7, 33.71], [-1.58, 5.1, 31.71], [-0.03, 6.7, 31.54], [1.51, 5.14, 31.36], [-0.29, 6.7, 29.39], [1.3, 5.12, 29.2], [-2.88, 5.15, 29.04], [1.1, 5.13, 27.1], [-3.1, 11.41, 26.76], [-1.58, 6.77, 26.62], [1.51, 9.84, 36.23], [-2.75, 9.84, 36.29], [-1.25, 8.26, 35.99], [-2.89, 9.84, 33.99], [-1.35, 8.27, 33.88], [0.19, 9.85, 33.71], [-1.58, 8.26, 31.71], [-0.03, 9.86, 31.54], [1.51, 8.3, 31.36], [-0.28, 9.86, 29.4], [1.29, 8.28, 29.21], [-2.88, 8.31, 29.01], [1.11, 8.28, 27.11], [2.57, 6.66, 26.76], [-1.47, 9.87, 26.7], [1.51, 13.0, 36.23], [2.97, 5.11, 36.29], [-1.25, 11.42, 35.99], [2.83, 5.11, 33.99], [-1.35, 11.42, 33.88], [0.19, 13.01, 33.71], [-1.58, 11.41, 31.71], [-0.03, 13.01, 31.54], [1.51, 11.45, 31.36], [-0.29, 13.02, 29.39], [1.29, 11.45, 29.21], [-2.88, 11.43, 29.02], [1.11, 11.45, 27.11], [2.6, 9.87, 26.75], [-1.58, 12.97, 26.62], [-4.2, 8.26, 36.23], [2.97, 8.26, 36.29], [4.46, 6.69, 35.99], [2.83, 8.26, 33.99], [4.36, 6.69, 33.88], [0.19, 0.39, 33.71], [4.14, 6.68, 31.71], [-0.03, 0.39, 31.54], [-4.2, 6.72, 31.36], [-0.26, 0.41, 29.38], [-4.42, 6.72, 29.2], [2.84, 6.7, 29.04], [-4.61, 6.71, 27.1], [-3.14, 5.18, 26.76], [4.05, 8.2, 26.72], [1.51, 3.53, 36.23], [2.97, 11.42, 36.29], [-1.25, 1.95, 35.99], [2.83, 11.42, 33.99], [-1.35, 1.96, 33.88], [0.19, 3.54, 33.71], [4.14, 9.84, 31.71], [-0.03, 3.55, 31.54], [-4.2, 9.87, 31.36], [-0.26, 3.53, 29.38], [1.29, 1.98, 29.16], [2.84, 9.87, 29.04], [1.13, 1.98, 26.92], [-3.1, 8.33, 26.76], [-1.66, 3.65, 26.72]], "largest_force_eV_per_A": 0.048}, "run_times": ["structure search with the learned potential PET-MAD and D3 (215 atoms): 383 s on 16 vCPUs (Intel Xeon).", "r²SCAN+rVV10 potentials and edges of a bulk crystal in our DFT code (20 atoms): 13 s on 16 vCPUs (AMD EPYC).", "HSE06 band edges of a bulk crystal in our DFT code (20 atoms): 14 s on 60 vCPUs (AMD EPYC).", "r²SCAN+rVV10 relaxation of a slab in our DFT code, 3 runs (75 to 215 atoms): 39 to 664 s each on 16 vCPUs (AMD EPYC, Intel Xeon).", "r²SCAN+rVV10 single point of a slab in our DFT code (215 atoms): 301 s on 60 vCPUs (AMD EPYC).", "r²SCAN+rVV10 single point of a slab in our DFT code, 2 runs (75 to 140 atoms): 41 to 240 s each on 16 vCPUs (Intel Xeon)."]}